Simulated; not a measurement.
{"subject": "Diffusion of H as an interstitial along the coincidence interface of tetragonal MoSi2(110) with Ti-terminated TiN(111)", "series": ["Interstitials diffusing along the coincidence interface of tetragonal MoSi2(110) with Ti-terminated TiN(111), in which the moving element changes", "Diffusion of H as an interstitial along interfaces of MoSi2 (C11b), in which the liner or cap changes"], "method": "Plane-wave PAW r²SCAN, at a cutoff of 510 eV, with no spin–orbit coupling, zero-point energy, tunnelling or entropy. The periodic cell has 135 sites and one defect, 9.0 Å from its images. Its size is fixed, as are the atoms at its second interface, 13.6 Å away through the MoSi2 and 9.6 Å on the other side. The perfect crystal's cell has 81 sites, and meshes that are about as dense. The perfect crystal's lowest form was also relaxed in r²SCAN in a cell of 432 sites. That changes its lowest energy by -0.05 eV in r²SCAN, -0.05 eV in PBEsol and -0.05 eV in RPBE, and the segregation energies count from there. The perfect crystal's barriers are still the smaller cell's. A learned potential proposed the defect's forms and the hops between them, some of several atoms at once, from 4.5 Å into the MoSi2, where heights are negative, to 1.0 Å beyond the interface. The guest wasn't tried on the sites of the TiN or inside that, where it may lie lower. An optimiser of ours then relaxed on r²SCAN's forces the forms that might be lowest, and the forms and saddles of the lowest routes, aiming at 0.03 eV/Å, on 6 k-points and with a Gaussian smearing of 0.25 eV. Those runs had no spin. Hops in which atoms pass from site to site in a ring round the cell, or that take an antisite about half its width from the rest of the defect, were left out. Each relaxed hop was traced from end to end, in steps that move no atom by more than about 0.7 Å, so a short one may have no points but its ends and its top. No frequencies were calculated. Each energy is a single point on 35 k-points, with a search for lower electronic states, extrapolated from a smearing of 0.15 eV. There the program solves a few k-points and interpolates to the rest, and the search's trials take a coarser mesh. The other methods are such single points on r²SCAN's deciding structures, on 35 k-points, scaled to their own volume of MoSi2: PBEsol (480 eV, lengths × 0.9978) and RPBE (480 eV, lengths × 1.0101). Lengths, charges and moments are r²SCAN's. A route is a chain of hops that carries H on without end, at least partly along the named direction, and its migration barrier is its highest point over that defect's lowest form. Each migration barrier counts from the lowest state in its own cell, so where the interface binds the mover it can have a higher one than the crystal and still carry more.", "known_errors": "In random cases without a gap, a second search, twice as hard and on another potential, changed the easiest direction's value by 0.03 eV on average (2% of the mean value), and by over 0.1 eV in 4 of 32, and the other direction's by 0.02 eV on average (1% of the mean value), and by over 0.1 eV in 3 of 32. In tests, mostly of metals' grain boundaries, a new search in a cell of about twice the area changed the easiest direction's value by 0.15 eV on average (8% of the mean value), and by over 0.1 eV in 7 of 12, and the other direction's by 0.13 eV on average (6% of the mean value), and by over 0.1 eV in 3 of 11. One ordered boundary or interface at 0 K isn't a real one, which is more disordered and has many routes. In MoSi2 and WSi2 a defect's energy can converge slowly with the cell's size. So a weak binding's sign may differ at a lower coverage. ", "lab_check": "This sort missed its lab check, of activation energies along wires' interfaces. Differences between liners or caps were off by 0.39 eV, or 128% of their measured size. Real liners and caps are often amorphous, and ours are crystals.", "clean_interface": {"method": "r²SCAN", "surface_cells_of_wire_and_partner": [4, 9], "angle_between_their_shortest_lattice_vectors_deg": 0.1, "wire_strain_percent": 0, "partner_principal_strains_percent": [0.9, 0.6], "wire_thickness_A": 13.6, "partner_thickness_A": 9.6, "wire_atoms_in_a_full_layer": 12, "wire_atoms_added_at_the_interface": 0, "wires_outer_layers": [{"atoms": 12, "spacing_from_the_partners_first_layer_A": 2.34}], "pairs_across_the_interface": {"Mo-N": {"shortest_A": 3.6}, "Mo-Ti": {"shortest_A": 2.52, "within_3.77_A": {"pairs_per_nm2": 24.0, "mean_A": 3.26}}, "Si-N": {"shortest_A": 3.49}, "Si-Ti": {"shortest_A": 2.47, "within_3.25_A": {"pairs_per_nm2": 19.8, "mean_A": 2.66}}}, "work_of_separation_J_m2": 4.33, "work_of_parting_one_layer_within_the_wire_J_m2": 3.93, "found_by": "learned potentials' searches over translations and the number of the wire's formula units, with the lowest forms relaxed in r²SCAN. The orientation and termination were chosen, and the interface was kept sharp."}, "in_the_perfect_crystal": [{"defect": "H as an interstitial", "searched": {"PET-MAD": {"starts": 34, "forms": 4, "paths": 106}, "r²SCAN": {"forms": 1, "paths": 2, "further_tops_looked_at": 9}}, "forms": [{"form": "A", "H": {"neighbours_A": {"Si": [1.8, 1.8], "Mo": [1.84, 1.84]}, "next_atom_beyond_those_A": 2.38, "Voronoi_volume_A3": 7.6, "Bader_charge_e": -0.62}, "over_the_lowest_form_eV": {"r²SCAN": 0.0}}], "main_hops": [{"hop": 1, "between_forms": ["A", "A"], "atoms_that_move_A": [["H", 3.2]], "H_at_the_top": {"neighbours_A": {"Si": [1.63, 1.63], "Mo": [1.71]}, "next_atom_beyond_those_A": 2.46, "Voronoi_volume_A3": 8.3, "Bader_charge_e": -0.8}, "top_over_its_two_ends_eV": {"r²SCAN": [0.36, 0.36]}, "top_over_the_lowest_form_eV": {"r²SCAN": 0.36}}], "lowest_route_in_any_direction": {"hops_in_a_repeat": 1, "repeat_A": 3.2, "highest_hop": 1, "migration_barrier_eV": {"r²SCAN": 0.36, "PBEsol": 0.42, "RPBE": 0.36}}}], "at_the_interface": [{"defect": "H as an interstitial", "searched": {"PET-MAD": {"starts": 141, "forms": 44, "paths": 86}, "r²SCAN": {"forms": 5, "paths": 3, "further_tops_looked_at": 3}}, "forms": [{"form": "A", "H": {"height_A": 0.41, "neighbours_A": {"Mo": [1.81], "Ti": [1.9, 1.9, 1.96]}, "next_atom_beyond_those_A": 2.5, "Voronoi_volume_A3": 8.9, "Bader_charge_e": -0.61}, "over_the_lowest_form_eV": {"r²SCAN": 0.0}}, {"form": "B", "H": {"height_A": 0.41, "neighbours_A": {"Mo": [1.81], "Ti": [1.9, 1.9, 1.99]}, "next_atom_beyond_those_A": 2.5, "Voronoi_volume_A3": 9.0, "Bader_charge_e": -0.61}, "over_the_lowest_form_eV": {"r²SCAN": 0.02}}, {"form": "C", "H": {"height_A": 0.3, "neighbours_A": {"Mo": [1.73], "Ti": [1.93, 1.94, 2.02], "N": [2.06]}, "next_atom_beyond_those_A": 2.59, "Voronoi_volume_A3": 8.6, "Bader_charge_e": -0.57}, "over_the_lowest_form_eV": {"r²SCAN": 0.42}}, {"form": "D", "H": {"height_A": 0.49, "neighbours_A": {"Ti": [1.83, 1.83, 1.87], "Si": [1.91]}, "next_atom_beyond_those_A": 2.51, "Voronoi_volume_A3": 8.7, "Bader_charge_e": -0.66}, "over_the_lowest_form_eV": {"r²SCAN": 0.52}}, {"form": "E", "H": {"height_A": 0.23, "neighbours_A": {"Si": [1.68], "Ti": [1.89, 1.89, 2.05], "N": [2.17]}, "next_atom_beyond_those_A": 2.51, "Voronoi_volume_A3": 8.5, "Bader_charge_e": -0.75}, "over_the_lowest_form_eV": {"r²SCAN": 1.03}}], "main_hops": [{"hop": 1, "between_forms": ["A", "C"], "atoms_that_move_A": [["H", 1.52]], "H_at_the_top": {"height_A": 0.38, "neighbours_A": {"Mo": [1.68], "Ti": [1.8, 1.8], "N": [2.07]}, "next_atom_beyond_those_A": 2.48, "Voronoi_volume_A3": 9.2, "Bader_charge_e": -0.61}, "top_over_its_two_ends_eV": {"r²SCAN": [0.5, 0.08]}, "top_over_the_lowest_form_eV": {"r²SCAN": 0.5}}, {"hop": 2, "between_forms": ["C", "D"], "atoms_that_move_A": [["H", 1.84]], "H_at_the_top": {"height_A": 0.14, "neighbours_A": {"Ti": [1.82, 1.9], "Si": [1.83]}, "next_atom_beyond_those_A": 2.24, "Voronoi_volume_A3": 8.8, "Bader_charge_e": -0.69}, "top_over_its_two_ends_eV": {"r²SCAN": [0.34, 0.25]}, "top_over_the_lowest_form_eV": {"r²SCAN": 0.77}}, {"hop": 3, "between_forms": ["A", "E"], "atoms_that_move_A": [["H", 1.88]], "H_at_the_top": {"height_A": 0.15, "neighbours_A": {"Si": [1.71], "Ti": [1.85, 1.98, 2.14]}, "next_atom_beyond_those_A": 2.25, "Voronoi_volume_A3": 8.6, "Bader_charge_e": -0.72}, "top_over_its_two_ends_eV": {"r²SCAN": [1.06, 0.03]}, "top_over_the_lowest_form_eV": {"r²SCAN": 1.06}}], "lowest_route_along_[-111]": {"hops_in_a_repeat": 6, "repeat_A": {"[-111]": 4.54, "the normal to [-111]": 7.84}, "highest_hop": 3, "migration_barrier_eV": {"r²SCAN": 1.06, "PBEsol": 0.99, "RPBE": 0.98}}, "lowest_route_along_the_normal_to_[-111]": {"hops_in_a_repeat": 6, "repeat_A": {"[-111]": 4.54, "the normal to [-111]": 7.84}, "highest_hop": 3, "migration_barrier_eV": {"r²SCAN": 1.06, "PBEsol": 0.99, "RPBE": 0.98}}}], "result": {"in the perfect crystal": {"migration_barrier_eV": {"r²SCAN": 0.36, "PBEsol": 0.42, "RPBE": 0.36}}, "along [-111]": {"migration_barrier_eV": {"r²SCAN": 1.06, "PBEsol": 0.99, "RPBE": 0.98}}, "along the normal to [-111]": {"migration_barrier_eV": {"r²SCAN": 1.06, "PBEsol": 0.99, "RPBE": 0.98}}, "segregation_energy_eV_negative_if_bound": {"r²SCAN": -1.34, "PBEsol": -1.26, "RPBE": -1.23}, "easiest_top_over_the_lowest_state_in_the_perfect_crystal_eV": {"r²SCAN": -0.29, "PBEsol": -0.27, "RPBE": -0.24}, "easiest_direction_less_the_perfect_crystal_eV": {"r²SCAN": 0.7, "PBEsol": 0.56, "RPBE": 0.62}, "agreement": "The methods agree on the sign. In r²SCAN, PBEsol and RPBE the migration barrier is higher along the interface. They span 0.14 eV, or 20% of the largest.", "with_the_segregation_energy_counted": {"about": "That difference plus the segregation energy is the change in the activation energy of the flux that this defect carries, while it's dilute and in equilibrium with the perfect crystal. A strongly bound one soon fills its sites, and then gains less. Another defect may carry more.", "easiest_direction_less_the_perfect_crystal_eV": {"r²SCAN": -0.65, "PBEsol": -0.69, "RPBE": -0.6}, "agreement": "The methods agree on the sign. In r²SCAN, PBEsol and RPBE that flux has a lower activation energy along the interface. They span 0.09 eV, or 13% of the largest."}, "log10_rates": {"about": "The common logarithm of (kT/h) exp(−E/kT), per second, with that migration barrier as E. The prefactor is assumed, and entropies and correlation are left out, so it may be off by a few powers of ten. It's for a defect that is already there.", "at_100_C": {"easiest direction": {"r²SCAN": -1.4, "PBEsol": -0.5, "RPBE": -0.3, "spread": 1.1}, "perfect crystal": {"r²SCAN": 8.0, "PBEsol": 7.2, "RPBE": 8.0, "spread": 0.8}}, "at_400_C": {"easiest direction": {"r²SCAN": 5.2, "PBEsol": 5.7, "RPBE": 5.8, "spread": 0.6}, "perfect crystal": {"r²SCAN": 10.5, "PBEsol": 10.0, "RPBE": 10.5, "spread": 0.5}}}}, "structures": {"of": "H as an interstitial, at the interface, relaxed in r²SCAN", "cell_A": [[9.0347, 0.0, 0.0], [4.4959, 7.8367, 0.0], [1.122, 0.6498, 23.1592]], "interface_at_z_A": 11.58, "symbols": "Mo Si Si Mo Si Si Mo Si Si Mo Si Si N N N N N N N N N Ti Ti Ti Ti Ti Ti Ti Ti Ti Mo Si Si Mo Si Si Mo Si Si Mo Si Si Mo Si Si Mo Si Si Mo Si Si Mo Si Si Mo Si Si Mo Si Si Mo Si Si Mo Si Si Mo Si Si Mo Si Si Mo Si Si Mo Si Si Mo Si Si Mo Si Si Mo Si Si Mo Si Si Ti Ti Ti Ti Ti Ti Ti Ti Ti N N N N N N N N N Ti Ti Ti Ti Ti Ti Ti Ti Ti N N N N N N N N N Ti Ti Ti Ti Ti Ti Ti Ti Ti H", "lowest_form_A": [[6.08, 7.78, 22.3], [3.79, 1.31, 22.15], [10.63, 2.57, 22.5], [10.6, 7.78, 22.23], [8.43, 1.29, 22.16], [6.06, 2.59, 22.18], [3.84, 3.87, 22.32], [6.07, 5.16, 22.48], [12.87, 6.44, 22.18], [8.34, 3.87, 22.3], [10.64, 5.1, 22.15], [8.3, 6.46, 22.19], [10.6, 6.02, 18.74], [7.62, 0.83, 18.73], [9.1, 3.43, 18.81], [4.58, 6.04, 18.8], [1.58, 0.82, 18.81], [3.08, 3.43, 18.8], [7.6, 6.05, 18.8], [4.58, 0.82, 18.74], [6.09, 3.43, 18.8], [9.11, 5.2, 19.95], [10.59, 7.78, 19.71], [7.58, 2.53, 19.94], [12.1, 5.19, 19.9], [13.57, 7.78, 19.94], [10.6, 2.55, 20.03], [6.1, 5.18, 20.01], [7.62, 7.78, 19.95], [4.6, 2.54, 19.9], [6.11, 5.18, 1.38], [8.36, 6.48, 1.3], [6.08, 7.78, 1.34], [10.61, 5.18, 1.34], [3.83, 6.48, 1.35], [10.59, 7.78, 1.29], [3.85, 1.25, 1.34], [6.1, 2.56, 1.34], [3.82, 3.85, 1.41], [8.35, 1.24, 1.38], [1.61, 2.57, 1.41], [8.35, 3.87, 1.34], [7.23, 3.21, 3.62], [9.49, 4.53, 3.61], [7.21, 5.82, 3.63], [2.71, 3.21, 3.63], [4.99, 4.53, 3.64], [11.72, 5.82, 3.61], [9.47, 7.13, 3.61], [7.24, 0.6, 3.62], [4.96, 1.89, 3.61], [4.96, 7.13, 3.62], [2.74, 0.6, 3.61], [9.47, 1.89, 3.62], [8.36, 1.25, 5.88], [10.64, 2.56, 5.88], [8.34, 3.86, 5.89], [3.84, 1.25, 5.88], [6.11, 2.57, 5.89], [3.84, 3.86, 5.88], [10.61, 5.17, 5.88], [12.88, 6.48, 5.89], [10.58, 7.77, 5.86], [6.1, 5.17, 5.89], [8.36, 6.48, 5.87], [6.07, 7.76, 5.88], [4.96, 7.12, 8.17], [2.72, 0.59, 8.14], [9.47, 1.89, 8.09], [9.46, 7.12, 8.13], [7.26, 0.61, 8.09], [4.97, 1.9, 8.14], [2.73, 3.21, 8.13], [4.98, 4.52, 8.21], [11.74, 5.81, 8.16], [7.23, 3.21, 8.16], [9.49, 4.52, 8.16], [7.21, 5.81, 8.2], [6.1, 5.16, 10.44], [8.36, 6.47, 10.45], [6.05, 7.85, 10.53], [10.61, 5.17, 10.36], [12.87, 6.51, 10.5], [10.66, 7.76, 10.17], [3.86, 1.24, 10.34], [6.14, 2.55, 10.47], [3.76, 3.82, 10.52], [8.35, 1.24, 10.34], [10.6, 2.54, 10.17], [8.41, 3.79, 10.52], [4.62, 2.61, 12.76], [6.09, 5.18, 12.96], [7.56, 7.73, 12.75], [7.58, 2.58, 12.77], [9.06, 5.18, 12.73], [10.58, 7.77, 12.67], [10.61, 2.57, 12.64], [12.14, 5.18, 12.74], [13.62, 7.77, 12.77], [6.1, 1.69, 13.89], [7.61, 4.3, 13.94], [9.09, 6.91, 13.89], [9.11, 1.69, 13.88], [10.6, 4.3, 13.87], [12.11, 6.91, 13.89], [3.08, 1.69, 13.88], [4.56, 4.3, 13.95], [6.07, 6.93, 13.95], [4.6, 0.82, 15.06], [6.09, 3.42, 15.14], [7.6, 6.05, 15.13], [7.6, 0.82, 15.06], [9.1, 3.43, 15.1], [10.6, 6.04, 15.04], [1.58, 0.82, 15.1], [3.08, 3.44, 15.09], [4.57, 6.04, 15.14], [10.59, 7.78, 16.3], [7.62, 2.56, 16.34], [9.11, 5.16, 16.34], [13.62, 7.8, 16.34], [10.61, 2.56, 16.34], [12.1, 5.16, 16.34], [7.58, 7.8, 16.34], [4.57, 2.56, 16.34], [6.09, 5.17, 16.38], [9.08, 6.9, 17.55], [6.1, 1.7, 17.54], [7.59, 4.3, 17.63], [12.12, 6.91, 17.54], [9.11, 1.69, 17.59], [10.61, 4.3, 17.58], [6.08, 6.91, 17.63], [3.08, 1.69, 17.58], [4.59, 4.3, 17.62], [4.5, 0.87, 11.99]], "top_of_the_easiest_route_A": [[6.08, 7.78, 22.3], [3.79, 1.31, 22.15], [10.63, 2.57, 22.5], [10.6, 7.78, 22.23], [8.43, 1.29, 22.16], [6.06, 2.59, 22.18], [3.84, 3.87, 22.32], [6.07, 5.16, 22.48], [12.87, 6.44, 22.18], [8.34, 3.87, 22.3], [10.64, 5.1, 22.15], [8.3, 6.46, 22.19], [10.6, 6.02, 18.74], [7.62, 0.83, 18.73], [9.1, 3.43, 18.81], [4.58, 6.04, 18.8], [1.58, 0.82, 18.81], [3.08, 3.43, 18.8], [7.6, 6.05, 18.8], [4.58, 0.82, 18.74], [6.09, 3.43, 18.8], [9.11, 5.2, 19.95], [10.59, 7.78, 19.71], [7.58, 2.53, 19.94], [12.1, 5.19, 19.9], [13.57, 7.78, 19.94], [10.6, 2.55, 20.03], [6.1, 5.18, 20.01], [7.62, 7.78, 19.95], [4.6, 2.54, 19.9], [6.11, 5.18, 1.38], [8.36, 6.48, 1.3], [6.08, 7.78, 1.34], [10.6, 5.17, 1.34], [3.83, 6.48, 1.34], [10.59, 7.77, 1.29], [3.85, 1.24, 1.34], [6.1, 2.56, 1.34], [3.81, 3.85, 1.4], [8.35, 1.24, 1.38], [1.61, 2.57, 1.41], [8.35, 3.86, 1.34], [7.23, 3.2, 3.62], [9.49, 4.52, 3.61], [7.21, 5.81, 3.63], [2.71, 3.2, 3.63], [4.98, 4.52, 3.63], [11.72, 5.81, 3.61], [9.47, 7.12, 3.61], [7.24, 0.59, 3.62], [4.96, 1.88, 3.61], [4.96, 7.12, 3.62], [2.74, 0.59, 3.61], [9.47, 1.89, 3.62], [8.36, 1.24, 5.87], [10.64, 2.56, 5.88], [8.34, 3.85, 5.88], [3.84, 1.24, 5.88], [6.11, 2.56, 5.89], [3.84, 3.85, 5.88], [10.61, 5.16, 5.88], [12.88, 6.47, 5.89], [10.58, 7.76, 5.86], [6.09, 5.16, 5.89], [8.36, 6.47, 5.86], [6.07, 7.76, 5.88], [4.96, 7.1, 8.16], [2.72, 0.58, 8.16], [9.46, 1.87, 8.09], [9.46, 7.1, 8.13], [7.26, 0.6, 8.09], [4.97, 1.88, 8.16], [2.73, 3.2, 8.13], [4.97, 4.5, 8.22], [11.74, 5.8, 8.16], [7.23, 3.2, 8.16], [9.49, 4.5, 8.16], [7.19, 5.78, 8.14], [6.1, 5.14, 10.43], [8.3, 6.4, 10.32], [6.06, 7.83, 10.53], [10.61, 5.16, 10.36], [12.87, 6.49, 10.5], [10.66, 7.77, 10.18], [3.86, 1.22, 10.36], [6.13, 2.5, 10.49], [3.75, 3.8, 10.52], [8.36, 1.23, 10.34], [10.61, 2.52, 10.17], [8.41, 3.77, 10.53], [4.61, 2.59, 12.74], [6.09, 5.19, 12.96], [7.58, 7.76, 12.75], [7.59, 2.59, 12.77], [9.07, 5.21, 12.72], [10.57, 7.78, 12.68], [10.62, 2.58, 12.63], [12.14, 5.18, 12.74], [13.62, 7.77, 12.78], [6.1, 1.7, 13.89], [7.62, 4.3, 13.94], [9.09, 6.91, 13.96], [9.11, 1.7, 13.87], [10.6, 4.31, 13.86], [12.11, 6.91, 13.88], [3.08, 1.69, 13.87], [4.57, 4.3, 13.94], [6.08, 6.94, 13.95], [4.6, 0.83, 15.06], [6.09, 3.42, 15.13], [7.6, 6.06, 15.13], [7.6, 0.82, 15.06], [9.1, 3.44, 15.1], [10.61, 6.05, 15.06], [1.58, 0.82, 15.1], [3.08, 3.44, 15.09], [4.57, 6.05, 15.14], [10.6, 7.79, 16.3], [7.62, 2.56, 16.34], [9.11, 5.16, 16.34], [13.62, 7.8, 16.34], [10.61, 2.56, 16.34], [12.1, 5.16, 16.34], [7.57, 7.8, 16.34], [4.57, 2.56, 16.34], [6.09, 5.18, 16.38], [9.08, 6.9, 17.54], [6.1, 1.71, 17.55], [7.59, 4.3, 17.64], [12.12, 6.91, 17.55], [9.1, 1.69, 17.59], [10.61, 4.3, 17.58], [6.08, 6.91, 17.64], [3.08, 1.69, 17.58], [4.59, 4.31, 17.61], [4.48, -0.73, 11.72]]}, "run_times": ["search for forms and paths on the learned potential PET-MAD (136 atoms): 1,582 s on 16 vCPUs (AMD EPYC).", "r²SCAN relaxations of forms, paths and saddles in the DFT code, 16 runs (82 to 136 atoms): 152 to 3,315 s each on 8 vCPUs (AMD EPYC, Intel Xeon).", "search for forms and paths on the learned potential PET-MAD, 11 runs (82 to 136 atoms): 4 to 736 s each on 8 vCPUs (AMD EPYC, Intel Xeon).", "r²SCAN single point, with a search for lower electronic states, in the DFT code (136 atoms): 439 s on 16 vCPUs (AMD EPYC).", "r²SCAN single point, with a search for lower electronic states, in the DFT code, 9 runs (136 to 433 atoms): 34 to 74 s each on one H100.", "PBEsol stresses of the perfect crystal, for its lattice, in the DFT code (3 atoms): 20 s on 16 vCPUs (AMD EPYC).", "PBEsol single point, with a search for lower electronic states, in the DFT code, 5 runs (136 to 433 atoms): 21 to 38 s each on one H100.", "RPBE stresses of the perfect crystal, for its lattice, in the DFT code (3 atoms): 19 s on 16 vCPUs (AMD EPYC).", "RPBE single point, with a search for lower electronic states, in the DFT code, 5 runs (136 to 433 atoms): 24 to 40 s each on one H100.", "r²SCAN single point, with a search for lower electronic states, in the DFT code (135 atoms): 41 s on one H200.", "PBEsol single point, with a search for lower electronic states, in the DFT code (135 atoms): 19 s on one H200.", "RPBE single point, with a search for lower electronic states, in the DFT code (135 atoms): 23 s on one H200.", "r²SCAN single point, with a search for lower electronic states, in the DFT code, 4 runs (81 to 82 atoms): 311 to 457 s each on 8 vCPUs (AMD EPYC, AMD EPYC 9755, Intel Xeon).", "PBEsol single point, with a search for lower electronic states, in the DFT code, 4 runs (81 to 82 atoms): 178 to 336 s each on 8 vCPUs (AMD EPYC, AMD EPYC 9755, Intel Xeon).", "RPBE single point, with a search for lower electronic states, in the DFT code, 4 runs (81 to 82 atoms): 181 to 204 s each on 8 vCPUs (AMD EPYC, Intel Xeon).", "r²SCAN relaxation (82 atoms): 78 s on 8 vCPUs (AMD EPYC).", "rev-vdW-DF2 stresses of the perfect crystal, for its lattice, in the DFT code (3 atoms): 36 s on 16 vCPUs (Intel Xeon).", "rev-vdW-DF2 single point, with a search for lower electronic states, in the DFT code, 2 runs (81 to 82 atoms): 142 to 155 s each on 8 vCPUs (AMD EPYC).", "r²SCAN relaxation (433 atoms): 17 s on one H100.", "rev-vdW-DF2 single point, with a search for lower electronic states, in the DFT code, 2 runs (432 to 433 atoms): 31 to 55 s each on one H100."]}